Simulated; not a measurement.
{"reaction": "MoO2I2 + CO → MoOI2 + CO2", "what": "Abstraction in the gas: CO takes O from Mo.", "about": "One reaction of two uncharged molecules in the gas. The first is a precursor for atomic layer or chemical vapour deposition, a fragment of one or the product of its earlier exchanges, and the other a co-reactant, etchant, by-product or radical that it may meet. Such reactions run where doses overlap, and are only analogues of those on a surface. The reaction was listed by rule, so the same pair may react faster in another way, and its molecules may never have been made. Each is taken as a monomer, though some, such as BH3 and many of Al's, dimerise. Formulas show which atoms are joined, and no multiple bonds.", "method": {"program": "PySCF 2.15.1, in Gaussian basis sets with density fitting. Elements beyond Kr have scalar-relativistic core potentials, and lighter ones no relativity.", "search": "The learned potential OrbMol-v2 searched each molecule's shapes, conformers and spins. It sought the path from random guesses with the bonds half made, and by drawing the free molecules together, and followed each saddle down on both sides. Isomers of one complex are taken to interconvert freely.", "structures": "The lowest few forms of each molecule and the lowest path's saddles were relaxed in ωB97X-D3(BJ), in def2-TZVP with def2-SVP on C and H. So were that path's intermediates, and the reactants' complex and the deepest one where the potential binds them by over 34 kJ/mol, in one whole spin. That functional also gave the harmonic vibrations (by finite differences), the dipoles, the Mayer bond orders and the Hirshfeld charges, whose free atoms are spherical, spin-restricted Hartree–Fock ones.", "energies": "Single points on those structures in def2-TZVPD, with no counterpoise correction. ωB97M-V is the main method, and each molecule has the spin that is lowest in it. Open shells are unrestricted, and so is a singlet saddle, pair's complex or molecule with a partly filled d shell, where ωB97X-D3(BJ) finds that lower. Those states were tested for stability only in that functional, from which the others start. The d⁰ molecules of Cr, Ru and Os were tested too, unless a doubt says otherwise, but are taken as open shells only where all four functionals prefer that by 8 kJ/mol or more, since exact exchange favours it. Other singlet molecules are restricted and untested. r²SCAN has no exact exchange, and usually puts barriers too low. Spin–orbit coupling is left out, but for the levels of free O, OH and halogen atoms, which are from separate first-order PBE0 runs in our DFT code.", "CCSD(T)": "On restricted Hartree–Fock orbitals with a frozen core, in def2-TZVPP, plus MP2's change on going to def2-QZVPP. It isn't extrapolated to a complete basis. Transition metals' outer s and p shells, and the d shells of Ga to Br and In to I, are correlated in these valence bases with no counterpoise correction, which overbinds their saddles and complexes (by up to 26 kJ/mol, or 39%, in a few tests in MP2).", "thermal_terms": "Ideal gases at 1 bar, of rigid rotors with unscaled harmonic vibrations, each in one conformer. The entropy of modes under about 100 cm⁻¹ is damped by Grimme's formula. All the methods share these terms.", "rates": "Transition-state theory from the free reactants over each saddle, with Eckart's tunnelling. That is in series with their meeting, as hard spheres 5 Å across, and with the products' parting, by detailed balance with such a meeting (or for a single product, with its falling apart at kT/h). They're forward rates, in the limit of high pressure, with any complex in a steady state. An error of 10 kJ/mol changes one eightfold at 300 °C. The shared entropies' error can be tenfold too, and isn't in the spread."}, "known_errors": ["Against measurements on small molecules, ωB97M-V missed three of our five marks. Its reaction enthalpies are off by 7 kJ/mol on average (8%) in 27 cases with no transition metal, which passed, and by 20 (24%) in 14 with one, which missed. Its 16 rates of abstraction are off threefold on average, which passed. Its 12 other rates are off twentyfold, and their changes between like cases by 106%, which missed. The worst are its only two of transition metals: Ti(NMe2)4 with NH3 is ten million times too slow, for no known reason, and Fe(CO)4 with H2, which changes spin, 20,000 times too fast. Its 20 activation energies are off by 7 kJ/mol (42%), which missed. In that order CCSD(T), which lacks that Ti case, is off by 6%, 16%, elevenfold, eightfold and 21%. Four more cases have no calculated rate. Nearly all the rates are of silanes and germanes, and none is of Mo, W, Ru, Rh or Ir, nor of an exchange between centres, a silylation, an addition to an oxo or a transfer of O.", "In 47 random cases with a rate, most of them small, a separate search from other random starts gave one over ten times higher in 1 (2%), by 300,000 times, and over ten times lower in 2.", "DFT refines only the potential's lowest saddle for a stage, unless that fails. "], "molecules": {"MoO2I2": {"spin": "singlet", "reacting_bonds": ["Mo–O 1.66 Å, order 2.01"], "charges_e": ["Mo +0.75"], "dipole_D": 1.74, "symmetry_number": 2}, "CO": {"spin": "singlet", "dipole_D": 0.09, "symmetry_number": 1}, "MoOI2": {"spin": "triplet", "other_spins_over_it_kJ_mol": {"singlet, as one determinant that mixes spins (⟨S²⟩ is 0.92 in ωB97M-V), so the pure spin's gap can be twice this": {"ωB97M-V": 28.8, "PW6B95-D3(BJ)": 25.4, "PBE0-D3(BJ)": 28.3, "r²SCAN-D4": 24.1}}, "charges_e": ["Mo +0.60"], "dipole_D": 0.17, "symmetry_number": 2}, "CO2": {"spin": "singlet", "reacting_bonds": ["C–O 1.16 Å, order 2.11"], "charges_e": ["C +0.35"], "dipole_D": 0.0, "symmetry_number": 2}}, "reaction_enthalpy_at_298_K_kJ_mol": {"ωB97M-V": 20.2, "PW6B95-D3(BJ)": 22.3, "PBE0-D3(BJ)": 8.8, "r²SCAN-D4": 48.6, "CCSD(T)": 67.5, "range": "58.7 kJ/mol, 175% of their mean size", "signs": "agree"}, "of_which_zero_point_kJ_mol": 6.8, "reaction_entropy_at_298_K_J_mol_K": 14.1, "ωB97M-V_reaction_free_energy_at_1_bar_kJ_mol": {"100 °C": 15.2, "200 °C": 14.2, "300 °C": 13.5, "400 °C": 12.8}, "paths": [{"whole_spin": "singlet", "tries": 216, "path": "The lowest found. A lower one may exist.", "stages": [{"saddle_between": "the reactants' complex and the products' complex, by descents in DFT", "imaginary_mode_cm-1": "573i", "enthalpy_over_the_free_reactants_at_298_K_kJ_mol": {"ωB97M-V": 125.1, "PW6B95-D3(BJ)": 107.8, "PBE0-D3(BJ)": 92.4, "r²SCAN-D4": 88.6, "CCSD(T)": 129.1, "range": "40.5 kJ/mol, 37% of their mean size", "signs": "agree"}, "of_which_zero_point_kJ_mol": 5.6, "entropy_at_298_K_J_mol_K": -150.9, "parting": ["Mo–O 1.80 Å, order 1.28"], "forming": ["C–O 1.68 Å, order 0.44"], "other_bonds_between_the_two": ["Mo–C 2.06 Å, order 0.68"], "charge_on_the_first_reactants_atoms_e": -0.02, "structure_Å": "Mo 0.00 0.00 0.00; I -1.89 1.45 -1.00; I -1.71 -1.83 0.79; O 1.30 -0.08 -1.24; O 0.60 0.69 1.37; C 1.24 -1.57 -0.48; O 1.93 -2.46 -0.75"}], "lowest_complexes_found": [{"what": "the products' complex", "enthalpy_over_the_free_reactants_at_298_K_kJ_mol": {"ωB97M-V": 31.9, "PW6B95-D3(BJ)": 35.5, "PBE0-D3(BJ)": 23.4, "r²SCAN-D4": 62.3, "range": "38.9 kJ/mol, 102% of their mean size", "signs": "agree"}, "entropy_at_298_K_J_mol_K": -115.1, "parting": ["Mo–O 2.36 Å, order 0.15"], "forming": ["C–O 1.18 Å, order 1.77"], "other_bonds_between_the_two": ["O–O 2.32 Å, order 0.21"], "charge_on_the_first_reactants_atoms_e": -0.28, "spin_on_them": 0.0}]}, {"whole_spin": "triplet", "tries": 288, "path": "The lowest found, which DFT didn't confirm whole, so it has no rate. A lower one may exist.", "stages": [{"no_saddle_in_DFT": "The potential has one between the reactants' complex and the products' complex. DFT converged no saddle from it.", "electronic_energy_of_the_potentials_saddle_over_the_free_reactants_kJ_mol": {"ωB97M-V": 239.7, "PW6B95-D3(BJ)": 229.0, "PBE0-D3(BJ)": 219.4, "r²SCAN-D4": 224.6, "range": "20.3 kJ/mol, 9% of their mean size", "signs": "agree"}}]}], "rates": {"whole_spin": "singlet", "°C": [100, 200, 300, 400], "log10_rate_constant_cm3_per_molecule_and_s": {"ωB97M-V": [-31.8, -27.9, -25.4, -23.6], "PW6B95-D3(BJ)": [-29.3, -26.0, -23.9, -22.3], "PBE0-D3(BJ)": [-27.2, -24.3, -22.5, -21.1], "r²SCAN-D4": [-26.6, -23.9, -22.1, -20.8], "CCSD(T)": [-32.3, -28.4, -25.8, -24.0], "range": [5.7, 4.5, 3.7, 3.2]}, "ωB97M-V_log10_chance_per_collision": [-22.4, -18.6, -16.2, -14.4], "ωB97M-V_limited_at_300_°C_by": "a saddle", "ωB97M-V_tunnelling_factor_at_the_highest_saddle": [1.2, 1.1, 1.1, 1.1]}, "doubts": ["Some of these results are doubtful; see the notes after them."], "notes_on_the_results": {"doubts": ["A complex mixes spins (⟨S²⟩ is 0.96 in ωB97M-V, for 0), so one determinant describes it poorly, and nothing was projected out.", "The rate is the singlet path's, which the products in their lowest spins can reach only by a change of spin. That crossing wasn't calculated, and can make it far slower, unless they can first form in that spin at little cost."]}, "run_times": ["search over shapes, conformers and spins, with the learned potential OrbMol-v2, 4 runs (2 to 5 atoms): 15 to 18 s each on 4 vCPUs (AMD EPYC).", "ωB97X-D3(BJ) relaxations and vibrations, and single points in four functionals, in PySCF (5 atoms): 438 s on 8 vCPUs (AMD EPYC).", "ωB97X-D3(BJ) relaxations and vibrations, and single points in four functionals, in PySCF, 2 runs (2 to 3 atoms): 20 to 24 s each on 4 vCPUs (AMD EPYC).", "ωB97X-D3(BJ) relaxations and vibrations, and single points in four functionals, in PySCF (4 atoms): 524 s on 16 vCPUs (AMD EPYC).", "search for a reaction's path, with the learned potential OrbMol-v2, 4 runs (7 atoms): 158 to 315 s each on 16 vCPUs (AMD EPYC).", "ωB97X-D3(BJ) saddle search and vibrations, and single points in four functionals, in PySCF, 2 runs (7 atoms): 2,712 to 7,207 s each on 8 vCPUs (AMD EPYC, Intel Xeon).", "ωB97X-D3(BJ) relaxation of a complex, its vibrations, and single points in four functionals, in PySCF (7 atoms): 1,572 s on 8 vCPUs (AMD EPYC).", "CCSD(T) in a triple-zeta basis, and MP2 in that and a quadruple-zeta one, in PySCF, 2 runs (4 to 7 atoms): 1,661 to 2,440 s each on 16 vCPUs (AMD EPYC).", "CCSD(T) in a triple-zeta basis, and MP2 in that and a quadruple-zeta one, in PySCF (5 atoms): 1,362 s on 8 vCPUs (AMD EPYC).", "CCSD(T) in a triple-zeta basis, and MP2 in that and a quadruple-zeta one, in PySCF, 2 runs (2 to 3 atoms): 6 to 12 s each on 4 vCPUs (AMD EPYC)."]}